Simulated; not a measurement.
{"formula": "AcTl2O", "space_group": "P4/nmm", "property": "plasma frequency and Fermi velocity", "method": {"name": "r²SCAN+rVV10", "program": "The DFT code and BoltzTraP2 26.3.1", "known_error": "In our tests on 28 metals, its plasma frequencies missed the measured ones by 13% in the median and were mostly too high, most of all in the magnets Fe and FeSn, at 1.7 and 2.6 times the measured."}, "notes": ["BoltzTraP2 interpolated the bands from 1632 irreducible k-points. The sums over the Fermi surface are at 300 K, without spin–orbit coupling. The plasma frequency is Drude's, unscreened. All electrons are taken to have one mean free path λ, which isn't calculated. Correlations that make electrons heavier are left out."], "values": {"plasma_frequency_eV": 4.96, "rms_fermi_velocity_1e5_m_per_s": 9.07, "resistivity_times_mean_free_path_1e-16_ohm_m2": 20.4, "lowest_plasma_frequency_eV": 0.64, "highest_plasma_frequency_eV": 6.06, "resistivity_times_mean_free_path_along_best_axis_1e-16_ohm_m2": 13.7, "resistivity_times_mean_free_path_along_worst_axis_1e-16_ohm_m2": 726}, "structure": {"origin_choice": 2, "cell": {"a": 4.219, "c": 11.628}, "sites": [["Ac", "2c", 0.25, 0.25, 0.109], ["Tl", "2c", 0.25, 0.25, 0.4275], ["Tl", "2c", 0.25, 0.25, 0.6954], ["O", "2a", 0.75, 0.25, 0]], "relaxed_in": "r²SCAN+rVV10", "starting_structure": "a guess, made by putting other elements into another crystal's structure, and relaxing or resizing it with learned potentials"}, "ground_state": {"method": "r²SCAN+rVV10", "program": "dft", "energy_above_hull_meV_per_atom": 0, "magnetic_order": "none"}, "notes_on_the_results": {"notes": ["The plasma frequency is 6.06 eV in the ab plane and 0.64 along c, with a root mean square of 4.96. On their own k-mesh, these sums have 0.30 states per eV and atom at the Fermi level.", "The resistivity times λ is 13.7 × 10⁻¹⁶ Ω m² in the ab plane and 726 along c, with a harmonic mean of 20.4."]}, "run_times": {"this_property": ["r²SCAN+rVV10 single point with band energies (8 atoms, 256 k-points, bands at 50 k-points): 42 s on 4 vCPUs (Intel Xeon).", "r²SCAN+rVV10 single point with band energies, 8 runs (8 atoms, 256 k-points): from 14 s (bands at 266 k-points) to 2.1 min (bands at 1,632 k-points) on 16 vCPUs (Intel Xeon), summing to 4.9 min.", "BoltzTraP2, band interpolation and Boltzmann transport, 5 runs (8 atoms, 6 bands): from 8 s (105 irreducible k-points) to 24 s (1,632 irreducible k-points) on 4 vCPUs (Intel Xeon), summing to 60 s.", "Together these used 85 vCPU-minutes."]}}